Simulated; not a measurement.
{"formula": "NbVMn", "space_group": "Amm2", "property": "orbital make-up of the electronic states", "method": {"name": "r²SCAN, with Löwdin's projections of the states", "program": "our DFT code", "known_error": "In our tests on 61 crystals, our DFT code and VASP agreed within 0.05 eV on a centre and 1 point on a share nine times in ten, but another choice of orbitals often changes a share by 10 to 60% of itself, and typically moves a centre by 0.1 eV, or by 0.3 for an early metal's d and 0.7 for a metal's p."}, "notes": ["Our DFT code projects the states on free atoms' orbitals, made orthogonal by Löwdin's method, and our own script averages over energy, so counts and shares are approximate.", "A shell's centre is the mean energy of the middle 80% of its filled states, over all its element's atoms, and its marks are the means around their 10% and 90% points. Its count includes its share of the bonds, so a formally empty shell has one too.", "Energies are from the Fermi level, and states are counted down to −12 eV, or −17 for Nb 4d and V 3d. A shell may have gaps between its marks, so its centre is a mean and needn't be a level. Weight in a distant band can pull a mark far out, and the centre too.", "Densities of states are of both spins, and are converged to about 5%, except beside narrow peaks and in dips. Those at the Fermi level are averaged over about 0.1 eV, so beside a steep edge they take in its tail.", "The rest of the states lies in shells that aren't named, such as most elements' outer s, or in no orbital, as between the atoms. Most metals' empty p shells aren't projected on, so their neighbours' counts and shares take in part of that weight.", "The remaining notes are on the crystal's structure and ground state.", "r²SCAN can give a metal moments that are too large, or that the real one lacks, and can choose the wrong order."], "caution": "The crystal's structure or ground state is in some doubt; see the notes after the results.", "structure": {"cell": {"a": 8.132, "b": 5.025, "c": 8.574}, "sites": [["Nb", "4c", 0.1888, 0, 0], ["Nb", "4c", 0.3105, 0, 0.3296], ["V", "2a", 0, 0, 0.4989], ["V", "2b", 0.5, 0, 0.8421], ["V", "4d", 0, 0.2475, 0.2516], ["Mn", "4c", 0.2565, 0, 0.6648], ["Mn", "4e", 0.5, 0.2458, 0.0818]], "relaxed_in": "r²SCAN", "starting_structure": "a guess, made by putting other elements into another crystal's structure, and relaxing or resizing it with learned potentials"}, "values": {"filled_shells": {"Nb 4d": {"electrons_per_atom": 4.3, "centre_eV": -1.98, "lower_mark_eV": -3.9, "upper_mark_eV": -0.6}, "V 3d": {"electrons_per_atom": 4.0, "centre_eV": -1.65, "lower_mark_eV": -3.5, "upper_mark_eV": -0.5}, "Mn 3d": {"electrons_per_atom": 5.8, "centre_eV": -2.49, "lower_mark_eV": -3.9, "upper_mark_eV": -0.8}}, "states_at_the_fermi_level_per_eV_per_atom": 0.79, "mean_states_per_eV_per_atom_in_ranges_from_the_fermi_level": {"−1.5 to 0 eV": 1.26, "−0.3 to 0 eV": 0.72, "0 to 0.3 eV": 0.88, "0 to 1.5 eV": 1.09}, "shares_at_the_fermi_level_percent": {"V 3d": 33, "Mn 3d": 30, "Nb 4d": 25, "the rest": 12}, "states_at_the_fermi_level_per_eV_per_atom_of_its_element": {"Nb 4d": 0.59, "V 3d": 0.77, "Mn 3d": 0.72}}, "ground_state": {"method": "r²SCAN", "program": "our DFT code", "energy_above_hull_meV_per_atom": 82, "magnetic_order": "antiferromagnetic", "kind_of_order_is_decided_in_this_method": false}, "notes_on_the_results": {"notes": ["Within 1.5 eV of the Fermi level the density of states, per eV and atom and averaged over about 0.1 eV, is highest (1.72) at −0.90 eV. Within 1.5 eV of the Fermi level it is lowest (0.70) at −0.20 eV.", "The remaining notes are on the crystal's structure and ground state.", "Another structure of this formula, one built by analogy with a form of NbVCr, in space group Imma, lies 34 meV per atom below the crystal.", "The magnetic order is undecided, since the lowest states are too close to rank with confidence.", "Against the structure on which the magnetic orders were first compared, the lowest one's relaxation shifts atoms by up to 0.11 Å."]}, "run_times": {"this_property": ["Our DFT code, r²SCAN single point with density of states (24 atoms, 8×8×8 k-mesh, 14×14×14 k-mesh for the density of states, spin-polarised): 8.6 min on 16 vCPUs (AMD EPYC)."]}}